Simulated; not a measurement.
{"series": "Thermal ALD on β-Mo₂N(001) from Mo((CH3)3CN)2(N(CH3)2)2", "what_changes": "the co-reactant", "about": "These values are gathered from the members' own records, and the series may have further members that aren't given here. A pair of members is compared in the methods that have both. The methods disagree on it if two put it in opposite orders, each by more than any stated margin, and it's otherwise too close to tell if one is within that margin. Signs are counted likewise. A percentage is null where the mean size is within the margin. Agreement between methods doesn't show that they're right.", "quantities": [{"quantity": "the width of the film's window of self-limited growth up to 400 °C, in K (25 for each temperature in it)", "methods_and_checks": ["Our own mean-field simulations of thermal ALD on one face of the film, every 25 °C from 50 to 650 °C, with rate constants from plane-wave DFT: rev-vdW-DF2's structures and vibrations, and each functional's single points. Doses are 10 Pa of the precursor for 2 s and 100 Pa of each co-reactant for 10 s. optB88-vdW is close kin to rev-vdW-DF2, and RPBE has no dispersion, which can give a molecule a false barrier to landing. The model has only the film's own surface and buries free carbon only where a quantity says so, so it can miss the decomposition that ends a real window. It assumes that by-products never return, so that an uphill cycle can run, that a dose of Si or B limits itself, and that just one layer of a compound film can react in a cycle, and mixes freely. It also assumes that H and a co-reactant's own species don't crowd the precursor's, though in DFT's layers they do. Many windows rest on that, so a note gives rev-vdW-DF2's value with shared crowding where it differs. Each cycle has its own list of steps, whose choice can change a carbon-bearing precursor's growth hundreds of times, and decide whether there is any. A full layer can jam, since a step's products need their whole size in it, which can give a false lack of growth. Growth can be very sensitive to those sizes: making one residue 7% smaller cut one cycle's a hundredfold, and giving fragments that differ only in H their own sizes, in place of one, moved some onsets by over 200 K, in several functionals alike. Growth counts as the film's where it's near its composition, the precursor doesn't go on depositing with its residues, and no one foreign solid stays favoured, with over one atom a nm² of its foreign elements on the face, through all the doses (in unlimited growth, the precursor's) of the last cycle, or of most of the last ones where they swing. One usually is after some dose, so a real film may be impure. Growth doesn't count as self-limited where a longer dose of the precursor, or of a co-reactant with Al or Zn, was found to raise the deposit steeply, to several layers. All four functionals put every checked deposition from a halide, a carbonyl or RuO4 too far uphill, by about half of its enthalpy's mean size, so a lack of growth, or etching, may be false even where they agree. This model missed our pass mark against published processes (70% of each outcome right, and temperatures within 50 K, better than guessing their median and 75% in order). So did an earlier version, whose cases guided its changes. It ran at its own doses, on flat faces, and is fitted to no case, but wasn't built blind to any. Growth counted, self-limited or not, at any temperature that the paper tried, unless one foreign solid stayed favoured. The figures are rev-vdW-DF2's. Its new cases are too few for a pass. Of 6 processes that grew the metal, it grew it in 3, but all of those are just old cases with one more dose. In 6 that grew an oxide or a nitride, it grew no metal, but nothing else either. For 7 precursors, its temperatures of decomposition were a mean 219 K from the published ones (42% of the absolute temperature; +162 K with its sign), or 120 K (23%; +40 K) if their carbon can become graphite, against 85 K for guessing their median. Many of the published ones are only upper bounds, and one is disputed. On the old cases, which are no test of the changes, it grew the metal in 19 of the 24 that did (RPBE in 4, and rev-vdW-DF2 in 2 if every adsorbate crowds every other), and wrongly in 3 of the 11 that didn't. It was off by 78 K (16%; +58 K) in 18 lowest reported temperatures of growth, against 47 K for guessing, and by 267 K (50%; +255 K) in 8 of decomposition, or 126 K (24%; +37 K) with graphite, against 86 K. Temperatures outside 50 to 650 °C count as those ends, and without graphite 9 of the 15 precursors didn't decompose below 650 °C. Most of the processes that grew the metal burn the ligands of Ru, Rh or Ir, and none confirms the model's growth from a chloride, or of a silicide or an aluminide. The model also missed our pass mark on published processes for Co, Cu, Ni, Pt, W and four nitrides, with no silicide or aluminide among them. They were listed beforehand, but the model was then changed after runs on closely related cycles, and a few weren't calculated. In rev-vdW-DF2 it grew the metal in 13 of 15 that did (7 if every adsorbate crowds every other, and 4 in RPBE), though two of those were only a Cu precursor's own decomposition. The count stayed at 13 until more of nitrogen's steps were added, which made it 14, but that came after these results had been seen, so the gain is no test. It grew the metal in just 2 of 12 more that had been set aside as poorer tests. It grew a conducting nitride in 2 of 10 that did, and only from 450 °C. Of 28 that gave an oxide, another nitride or nothing, it wrongly grew the conductor in 11 (4 with that crowding), and nothing in 14. With O₂ or O₃ as the only co-reactant, all 12 processes of Co, Cu, Ni and W really gave oxides, but it gave the metal in 7. It was off by a mean 122 K (23% of the absolute temperature; +89 K with its sign) in 11 lowest reported temperatures of growth, most of all on the nitrides, against 79 K for guessing their median. In 11 temperatures of decomposition, many only bounds and none on Cu or Ni, it was off by 264 K (51%; +264 K), or 135 K (26%; +84 K) with graphite, against 66 K. Those figures count as 650 °C the 2 that didn't grow below that, and the 7 that didn't decompose (1 with graphite)."], "members": [{"member": "(CH3)2NNH2", "note": "On a nitride the model has only some of the states through which a real cycle may run, and the metal has to lose its halogens and organic ligands before it joins the film. That can decide the outcome, so a lack of growth may be false. The precursor's carbon has no sink in the model's main runs, so any that stays shuts the face, and limits the growth by assumption. A lack of deposition by the precursor alone, or a window's upper end, is therefore no sign that it's stable. In the other limit, if its carbon can also become graphite with no barrier, which may be too easy, the precursor alone first goes on depositing at 425 °C in rev-vdW-DF2. Only bare C atoms and chains become graphite, so any other fragments can jam the face, and delay that by over 100 K. Near or below the simulated amounts of C* and N*, DFT's layers rebuild the face or react, so their saturation is unsure, and a real face may go on reacting.", "rev-vdW-DF2": 0.0, "r²SCAN+rVV10": 0.0, "optB88-vdW": 0.0, "RPBE": 0.0}, {"member": "(CH3)3CNH2", "note": "On a nitride the model has only some of the states through which a real cycle may run, and the metal has to lose its halogens and organic ligands before it joins the film. That can decide the outcome, so a lack of growth may be false. The precursor's carbon has no sink in the model's main runs, so any that stays shuts the face, and limits the growth by assumption. A lack of deposition by the precursor alone, or a window's upper end, is therefore no sign that it's stable. In the other limit, if its carbon can also become graphite with no barrier, which may be too easy, the precursor alone first goes on depositing at 425 °C in rev-vdW-DF2. Only bare C atoms and chains become graphite, so any other fragments can jam the face, and delay that by over 100 K. Near or below the simulated amounts of C*, DFT's layers rebuild the face or react, so their saturation is unsure, and a real face may go on reacting.", "rev-vdW-DF2": 0.0, "r²SCAN+rVV10": 0.0, "optB88-vdW": 0.0, "RPBE": 0.0}, {"member": "H2 and then NH3", "note": "On a nitride the model has only some of the states through which a real cycle may run, and the metal has to lose its halogens and organic ligands before it joins the film. That can decide the outcome, so a lack of growth may be false. In rev-vdW-DF2 a deposit of another composition grows at 400 to 650 °C, which doesn't count as the film. At 400 °C the solids gain 1.0 N for each Mo. The precursor's carbon has no sink in the model's main runs, so any that stays shuts the face, and limits the growth by assumption. A lack of deposition by the precursor alone, or a window's upper end, is therefore no sign that it's stable. In the other limit, if its carbon can also become graphite with no barrier, which may be too easy, the precursor alone first goes on depositing at 425 °C in rev-vdW-DF2. Only bare C atoms and chains become graphite, so any other fragments can jam the face, and delay that by over 100 K. Near or below the simulated amounts of C* and N*, DFT's layers rebuild the face or react, so their saturation is unsure, and a real face may go on reacting.", "rev-vdW-DF2": 0.0, "r²SCAN+rVV10": 0.0, "optB88-vdW": 0.0, "RPBE": 0.0}, {"member": "N2H4", "note": "On a nitride the model has only some of the states through which a real cycle may run, and the metal has to lose its halogens and organic ligands before it joins the film. That can decide the outcome, so a lack of growth may be false. In rev-vdW-DF2 a deposit of another composition grows at 425 to 650 °C, which doesn't count as the film. At 425 °C the solids gain 1.0 N for each Mo. The precursor's carbon has no sink in the model's main runs, so any that stays shuts the face, and limits the growth by assumption. A lack of deposition by the precursor alone, or a window's upper end, is therefore no sign that it's stable. In the other limit, if its carbon can also become graphite with no barrier, which may be too easy, the precursor alone first goes on depositing at 425 °C in rev-vdW-DF2. Only bare C atoms and chains become graphite, so any other fragments can jam the face, and delay that by over 100 K. Near or below the simulated amounts of C* and N*, DFT's layers rebuild the face or react, so their saturation is unsure, and a real face may go on reacting.", "rev-vdW-DF2": 0.0, "r²SCAN+rVV10": 0.0, "optB88-vdW": 0.0, "RPBE": 0.0}, {"member": "NH3", "note": "On a nitride the model has only some of the states through which a real cycle may run, and the metal has to lose its halogens and organic ligands before it joins the film. That can decide the outcome, so a lack of growth may be false. In rev-vdW-DF2 a deposit of another composition grows at 400 to 650 °C, which doesn't count as the film. At 400 °C the solids gain 1.0 N for each Mo. The precursor's carbon has no sink in the model's main runs, so any that stays shuts the face, and limits the growth by assumption. A lack of deposition by the precursor alone, or a window's upper end, is therefore no sign that it's stable. In the other limit, if its carbon can also become graphite with no barrier, which may be too easy, the precursor alone first goes on depositing at 425 °C in rev-vdW-DF2. Only bare C atoms and chains become graphite, so any other fragments can jam the face, and delay that by over 100 K. Near or below the simulated amounts of C* and N*, DFT's layers rebuild the face or react, so their saturation is unsure, and a real face may go on reacting.", "rev-vdW-DF2": 0.0, "r²SCAN+rVV10": 0.0, "optB88-vdW": 0.0, "RPBE": 0.0}, {"member": "NH3 and then H2", "note": "On a nitride the model has only some of the states through which a real cycle may run, and the metal has to lose its halogens and organic ligands before it joins the film. That can decide the outcome, so a lack of growth may be false. In rev-vdW-DF2 a deposit of another composition grows at 400 to 625 °C, which doesn't count as the film. At 400 °C the solids gain 1.0 N for each Mo. The precursor's carbon has no sink in the model's main runs, so any that stays shuts the face, and limits the growth by assumption. A lack of deposition by the precursor alone, or a window's upper end, is therefore no sign that it's stable. In the other limit, if its carbon can also become graphite with no barrier, which may be too easy, the precursor alone first goes on depositing at 425 °C in rev-vdW-DF2. Only bare C atoms and chains become graphite, so any other fragments can jam the face, and delay that by over 100 K. Near or below the simulated amounts of C* and N*, DFT's layers rebuild the face or react, so their saturation is unsure, and a real face may go on reacting.", "rev-vdW-DF2": 0.0, "r²SCAN+rVV10": 0.0, "optB88-vdW": 0.0, "RPBE": 0.0}], "agreement": {"margin": 25.0, "all methods but RPBE": {"on_each_member's_sign": {"agree": 0, "disagree": 0, "too_close_to_tell": 6}, "on_each_pair's_order": {"agree": 0, "disagree": 0, "too_close_to_tell": 15}}, "all methods": {"on_each_member's_sign": {"agree": 0, "disagree": 0, "too_close_to_tell": 6}, "on_each_pair's_order": {"agree": 0, "disagree": 0, "too_close_to_tell": 15}}, "r²SCAN+rVV10 against rev-vdW-DF2": {"on_each_member's_sign": {"agree": 0, "disagree": 0, "too_close_to_tell": 6}, "on_each_pair's_order": {"agree": 0, "disagree": 0, "too_close_to_tell": 15}, "mean_difference": 0.0, "mean_absolute_difference_as_percent_of_the_mean_size": null, "mean_absolute_difference_in_changes_between_members_as_percent_of_their_mean_size": null}, "optB88-vdW against rev-vdW-DF2": {"on_each_member's_sign": {"agree": 0, "disagree": 0, "too_close_to_tell": 6}, "on_each_pair's_order": {"agree": 0, "disagree": 0, "too_close_to_tell": 15}, "mean_difference": 0.0, "mean_absolute_difference_as_percent_of_the_mean_size": null, "mean_absolute_difference_in_changes_between_members_as_percent_of_their_mean_size": null}, "RPBE against rev-vdW-DF2": {"on_each_member's_sign": {"agree": 0, "disagree": 0, "too_close_to_tell": 6}, "on_each_pair's_order": {"agree": 0, "disagree": 0, "too_close_to_tell": 15}, "mean_difference": 0.0, "mean_absolute_difference_as_percent_of_the_mean_size": null, "mean_absolute_difference_in_changes_between_members_as_percent_of_their_mean_size": null}}}]}